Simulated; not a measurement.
{"series": "Diffusion of Br along interfaces of Rh (fcc)", "what_changes": "the liner or cap", "about": "These values are gathered from the members' own records, and the series may have further members that aren't given here. A pair of members is compared in the methods that have both. The methods disagree on it if two put it in opposite orders, each by more than any stated margin, and it's otherwise too close to tell if one is within that margin. Signs are counted likewise. A percentage is null where the mean size is within the margin. Agreement between methods doesn't show that they're right.", "quantities": [{"quantity": "activation energy in the easiest direction, in eV", "methods_and_checks": ["r²SCAN forms and saddles in the DFT code, from a learned potential's search, with the other methods as single points on those structures, scaled to their own lattices. They're at 0 K, with one defect in a small periodic cell. Each activation energy counts from the lowest state in its own cell, so an interface that binds the mover can have a higher one than the crystal and still carry more. H, B, C, N and O were made to travel only as interstitials. Guests weren't tried inside the liner or cap. This sort missed its lab check, of activation energies along wires' interfaces. Differences between liners or caps were off by 0.39 eV, or 128% of their measured size. Real liners and caps are often amorphous, and ours are crystals."], "members": [{"member": "coincidence interface of Rh(111) with O-terminated α-quartz SiO2(0001)", "note": "For Br in place of Rh, with one Rh vacancy, at the interface: in this narrow cell it can travel through its periodic image, by a closed row of displaced atoms or by leaving a part of itself behind, which is no lone defect's route. Such forms, and the hops whose proposed paths do so, were set aside. For Br as an interstitial, or on a site beside an interstitial Rh atom, at the interface: at its highest point in either direction the two sides have sheared by 0.4 Å, which one defect couldn't do to a wide interface, so that barrier may depend on the cell's width. For Br as an interstitial, or on a site beside an interstitial Rh atom, at the interface: the host can rebuild around it into a structure that is 0.94 eV lower in r²SCAN, at the relaxations' settings. That was set aside, so its forms here are only metastable, and a route through rebuilt ones might have a lower top.", "r²SCAN": 2.78, "PBEsol": 2.93, "RPBE": 2.49}, {"member": "coincidence interface of Rh(111) with Ti-terminated TiN(111)", "r²SCAN": 2.78, "PBEsol": 2.96, "RPBE": 2.58}, {"member": "coincidence interface of Rh(111) with β-Si3N4(0001)", "r²SCAN": 3.0, "PBEsol": 3.05, "RPBE": 2.78}], "agreement": {"margin": 0.05, "all methods": {"on_each_member's_sign": {"agree": 3, "disagree": 0}, "on_each_pair's_order": {"agree": 2, "disagree": 0, "too_close_to_tell": 1}}, "PBEsol against r²SCAN": {"on_each_member's_sign": {"agree": 3, "disagree": 0}, "on_each_pair's_order": {"agree": 2, "disagree": 0, "too_close_to_tell": 1}, "mean_difference": 0.127, "mean_absolute_difference_as_percent_of_the_mean_size": 4.4, "mean_absolute_difference_in_changes_between_members_as_percent_of_their_mean_size": 59.1}, "RPBE against r²SCAN": {"on_each_member's_sign": {"agree": 3, "disagree": 0}, "on_each_pair's_order": {"agree": 2, "disagree": 0, "too_close_to_tell": 1}, "mean_difference": -0.237, "mean_absolute_difference_as_percent_of_the_mean_size": 8.3, "mean_absolute_difference_in_changes_between_members_as_percent_of_their_mean_size": 40.9}}}, {"quantity": "segregation energy of the lowest state, in eV (negative where it's bound)", "methods_and_checks": ["r²SCAN forms and saddles in the DFT code, from a learned potential's search, with the other methods as single points on those structures, scaled to their own lattices. They're at 0 K, with one defect in a small periodic cell. Each activation energy counts from the lowest state in its own cell, so an interface that binds the mover can have a higher one than the crystal and still carry more. H, B, C, N and O were made to travel only as interstitials. Guests weren't tried inside the liner or cap. This sort missed its lab check, of activation energies along wires' interfaces. Differences between liners or caps were off by 0.39 eV, or 128% of their measured size. Real liners and caps are often amorphous, and ours are crystals."], "members": [{"member": "coincidence interface of Rh(111) with O-terminated α-quartz SiO2(0001)", "note": "For Br in place of Rh, with one Rh vacancy, at the interface: in this narrow cell it can travel through its periodic image, by a closed row of displaced atoms or by leaving a part of itself behind, which is no lone defect's route. Such forms, and the hops whose proposed paths do so, were set aside. For Br as an interstitial, or on a site beside an interstitial Rh atom, at the interface: at its highest point in either direction the two sides have sheared by 0.4 Å, which one defect couldn't do to a wide interface, so that barrier may depend on the cell's width. For Br as an interstitial, or on a site beside an interstitial Rh atom, at the interface: the host can rebuild around it into a structure that is 0.94 eV lower in r²SCAN, at the relaxations' settings. That was set aside, so its forms here are only metastable, and a route through rebuilt ones might have a lower top.", "r²SCAN": -3.19, "PBEsol": -2.86, "RPBE": -3.03}, {"member": "coincidence interface of Rh(111) with Ti-terminated TiN(111)", "r²SCAN": -0.6, "PBEsol": -0.49, "RPBE": -0.53}, {"member": "coincidence interface of Rh(111) with β-Si3N4(0001)", "r²SCAN": -2.19, "PBEsol": -2.01, "RPBE": -1.96}], "agreement": {"margin": 0.05, "all methods": {"on_each_member's_sign": {"agree": 3, "disagree": 0}, "on_each_pair's_order": {"agree": 3, "disagree": 0}}, "PBEsol against r²SCAN": {"on_each_member's_sign": {"agree": 3, "disagree": 0}, "on_each_pair's_order": {"agree": 3, "disagree": 0}, "mean_difference": 0.207, "mean_absolute_difference_as_percent_of_the_mean_size": 10.4, "mean_absolute_difference_in_changes_between_members_as_percent_of_their_mean_size": 8.5}, "RPBE against r²SCAN": {"on_each_member's_sign": {"agree": 3, "disagree": 0}, "on_each_pair's_order": {"agree": 3, "disagree": 0}, "mean_difference": 0.153, "mean_absolute_difference_as_percent_of_the_mean_size": 7.7, "mean_absolute_difference_in_changes_between_members_as_percent_of_their_mean_size": 6.2}}}, {"quantity": "activation energy in the easiest direction less the perfect crystal's, in eV", "methods_and_checks": ["r²SCAN forms and saddles in the DFT code, from a learned potential's search, with the other methods as single points on those structures, scaled to their own lattices. They're at 0 K, with one defect in a small periodic cell. Each activation energy counts from the lowest state in its own cell, so an interface that binds the mover can have a higher one than the crystal and still carry more. H, B, C, N and O were made to travel only as interstitials. Guests weren't tried inside the liner or cap. This sort missed its lab check, of activation energies along wires' interfaces. Differences between liners or caps were off by 0.39 eV, or 128% of their measured size. Real liners and caps are often amorphous, and ours are crystals."], "members": [{"member": "coincidence interface of Rh(111) with O-terminated α-quartz SiO2(0001)", "note": "For Br in place of Rh, with one Rh vacancy, at the interface: in this narrow cell it can travel through its periodic image, by a closed row of displaced atoms or by leaving a part of itself behind, which is no lone defect's route. Such forms, and the hops whose proposed paths do so, were set aside. For Br as an interstitial, or on a site beside an interstitial Rh atom, at the interface: at its highest point in either direction the two sides have sheared by 0.4 Å, which one defect couldn't do to a wide interface, so that barrier may depend on the cell's width. For Br as an interstitial, or on a site beside an interstitial Rh atom, at the interface: the host can rebuild around it into a structure that is 0.94 eV lower in r²SCAN, at the relaxations' settings. That was set aside, so its forms here are only metastable, and a route through rebuilt ones might have a lower top.", "r²SCAN": -0.1, "PBEsol": -0.39, "RPBE": -0.23}, {"member": "coincidence interface of Rh(111) with Ti-terminated TiN(111)", "r²SCAN": -0.11, "PBEsol": -0.37, "RPBE": -0.14}, {"member": "coincidence interface of Rh(111) with β-Si3N4(0001)", "r²SCAN": 0.12, "PBEsol": -0.28, "RPBE": 0.06}], "agreement": {"margin": 0.05, "all methods": {"on_each_member's_sign": {"agree": 2, "disagree": 1}, "on_each_pair's_order": {"agree": 2, "disagree": 0, "too_close_to_tell": 1}}, "PBEsol against r²SCAN": {"on_each_member's_sign": {"agree": 2, "disagree": 1}, "on_each_pair's_order": {"agree": 2, "disagree": 0, "too_close_to_tell": 1}, "mean_difference": -0.317, "mean_absolute_difference_as_percent_of_the_mean_size": 287.9, "mean_absolute_difference_in_changes_between_members_as_percent_of_their_mean_size": 60.9}, "RPBE against r²SCAN": {"on_each_member's_sign": {"agree": 3, "disagree": 0}, "on_each_pair's_order": {"agree": 2, "disagree": 0, "too_close_to_tell": 1}, "mean_difference": -0.0733, "mean_absolute_difference_as_percent_of_the_mean_size": 66.7, "mean_absolute_difference_in_changes_between_members_as_percent_of_their_mean_size": 43.5}}}, {"quantity": "activation energy of that mover's dilute flux in the easiest direction less the perfect crystal's, in eV (with the segregation energy counted)", "methods_and_checks": ["r²SCAN forms and saddles in the DFT code, from a learned potential's search, with the other methods as single points on those structures, scaled to their own lattices. They're at 0 K, with one defect in a small periodic cell. Each activation energy counts from the lowest state in its own cell, so an interface that binds the mover can have a higher one than the crystal and still carry more. H, B, C, N and O were made to travel only as interstitials. Guests weren't tried inside the liner or cap. This sort missed its lab check, of activation energies along wires' interfaces. Differences between liners or caps were off by 0.39 eV, or 128% of their measured size. Real liners and caps are often amorphous, and ours are crystals."], "members": [{"member": "coincidence interface of Rh(111) with O-terminated α-quartz SiO2(0001)", "note": "For Br in place of Rh, with one Rh vacancy, at the interface: in this narrow cell it can travel through its periodic image, by a closed row of displaced atoms or by leaving a part of itself behind, which is no lone defect's route. Such forms, and the hops whose proposed paths do so, were set aside. For Br as an interstitial, or on a site beside an interstitial Rh atom, at the interface: at its highest point in either direction the two sides have sheared by 0.4 Å, which one defect couldn't do to a wide interface, so that barrier may depend on the cell's width. For Br as an interstitial, or on a site beside an interstitial Rh atom, at the interface: the host can rebuild around it into a structure that is 0.94 eV lower in r²SCAN, at the relaxations' settings. That was set aside, so its forms here are only metastable, and a route through rebuilt ones might have a lower top.", "r²SCAN": -3.29, "PBEsol": -3.25, "RPBE": -3.26}, {"member": "coincidence interface of Rh(111) with Ti-terminated TiN(111)", "r²SCAN": -0.71, "PBEsol": -0.85, "RPBE": -0.67}, {"member": "coincidence interface of Rh(111) with β-Si3N4(0001)", "r²SCAN": -2.07, "PBEsol": -2.29, "RPBE": -1.9}], "agreement": {"margin": 0.05, "all methods": {"on_each_member's_sign": {"agree": 3, "disagree": 0}, "on_each_pair's_order": {"agree": 3, "disagree": 0}}, "PBEsol against r²SCAN": {"on_each_member's_sign": {"agree": 3, "disagree": 0}, "on_each_pair's_order": {"agree": 3, "disagree": 0}, "mean_difference": -0.107, "mean_absolute_difference_as_percent_of_the_mean_size": 6.6, "mean_absolute_difference_in_changes_between_members_as_percent_of_their_mean_size": 10.1}, "RPBE against r²SCAN": {"on_each_member's_sign": {"agree": 3, "disagree": 0}, "on_each_pair's_order": {"agree": 3, "disagree": 0}, "mean_difference": 0.08, "mean_absolute_difference_as_percent_of_the_mean_size": 4.0, "mean_absolute_difference_in_changes_between_members_as_percent_of_their_mean_size": 5.4}}}]}